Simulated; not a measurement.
{"formula": "Ba3YZn4", "space_group": "P4/mmm", "property": "Bader charges", "method": {"name": "r²SCAN, with Bader's analysis of the density", "program": "our DFT code", "known_error": "In our tests on over 100 crystals, our DFT code's and VASP's mean charges of an element differed by 0.01 e in the median, and by about 0.3 e at most, in perchlorates, where our DFT code's match a calculation with all the electrons."}, "notes": ["Sites are numbered by element in the order of the structure's list, and are given only where an element's atoms differ by 0.05 e or more.", "A Bader charge is not an oxidation state: in a salt it's usually smaller, and in an alloy it also counts how the atoms share the space.", "Our own script averages the atoms' charges, and gives any maximum of the density on a bond between two like atoms of a non-metal or metalloid to those atoms.", "Electrons between the atoms, as in an electride, count as an atom's unless the density has a maximum there."], "caution": "The crystal's structure or ground state is in some doubt; see the notes after the results.", "values": {"mean_charges_e": {"Ba": 1.02, "Y": 1.47, "Zn": -1.14}, "charges_of_unlike_sites_e": {"Zn1": -1.03, "Zn2": -1.25}, "mean_basin_volumes_Å3": {"Ba": 30.5, "Y": 19.1, "Zn": 33.2}}, "structure": {"cell": {"a": 3.905, "c": 15.957}, "sites": [["Ba", "1a", 0, 0, 0], ["Ba", "2g", 0, 0, 0.2651], ["Y", "1b", 0, 0, 0.5], ["Zn", "2h", 0.5, 0.5, 0.1296], ["Zn", "2h", 0.5, 0.5, 0.4123]], "relaxed_in": "r²SCAN", "starting_structure": "a guess, made by putting other elements into a known structure and scaling its cell"}, "ground_state": {"method": "r²SCAN", "program": "our DFT code", "energy_above_hull_meV_per_atom": 86, "magnetic_order": "none"}, "notes_on_the_results": {"notes": ["The remaining notes are on the crystal's structure and ground state.", "The crystal's relaxation moved far from the starting structure."]}, "run_times": {"this_property": ["Our DFT code, r²SCAN single point with Bader charges (8 atoms, 392 k-points): 25 s on 4 vCPUs (AMD EPYC)."]}}